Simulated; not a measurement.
{"material": "amorphous Si₈₆Al₇Y₇ oxynitride with 14% N", "family": "silicate, aluminate and oxynitride glasses", "design": {"Al": 7, "Mg": 0, "Sr": 0, "La": 0, "Y": 7, "Sc": 0, "Ta": 0, "Ti": 0, "nitrogen": 14}, "nominal_atomic_percent": {"Si": 30.67, "Al": 2.5, "Y": 2.5, "O": 55.33, "N": 9.01}, "method": "One small cell of this glass, which a learned potential quenched from the melt. r²SCAN in the DFT code relaxed the atoms without spin, in a cell whose volume the potential had set, and HSE06 was run on the result. A gap lies between a cell's highest filled and lowest empty levels at Γ, so tail and defect states count. The formation energy is from the elements' crystals and O₂ and N₂ molecules, with no correction. The quench is many orders of magnitude faster than any real melt's, and the glass has no hydrogen or pores, so a deposited film may be denser or lighter. This composition may crystallise, unmix or lose nitrogen when it is really melted.", "check_against_measurements": "None of these values has been checked against measurements.", "atoms_in_the_cell": {"Al": 2, "N": 8, "O": 46, "Si": 26, "Y": 2}, "shows_crystalline_order": false, "formation_energy_ev_per_atom": -2.631, "r2scan_gap_ev": 3.877, "hse06_gap_ev": 4.788, "relaxation": {"converged": true, "steps": 8, "energy_change_ev": -0.112, "largest_force_left_ev_per_angstrom": 0.034}, "structure_from_the_learned_potential": {"cubic_cell_side_angstrom": 10.53, "positions_angstrom": {"Al": [[7.435, 6.099, 9.337], [1.82, 1.918, 3.287]], "N": [[4.63, 8.072, 2.974], [0.223, 8.594, 9.106], [1.414, 0.35, 4.315], [8.987, 3.606, 5.354], [3.586, 2.36, 3.679], [10.318, 1.53, 6.386], [7.083, 2.443, 7.215], [9.597, 8.948, 0.727]], "O": [[6.551, 5.92, 2.959], [7.403, 4.352, 9.529], [1.424, 7.106, 7.128], [9.458, 7.384, 6.953], [0.0, 8.853, 3.305], [1.556, 1.837, 1.513], [5.838, 0.149, 6.873], [5.422, 4.466, 7.812], [5.355, 8.823, 8.457], [0.556, 3.23, 4.094], [4.026, 6.742, 8.901], [4.23, 8.64, 0.323], [4.115, 2.103, 7.195], [0.229, 3.494, 10.477], [3.066, 5.065, 7.207], [2.353, 8.284, 4.545], [2.187, 0.353, 7.073], [7.621, 1.339, 4.888], [6.151, 3.629, 5.011], [4.415, 0.212, 1.972], [4.675, 8.4, 5.851], [0.425, 4.645, 6.636], [8.612, 10.317, 8.894], [8.977, 6.602, 9.781], [9.127, 5.166, 3.124], [8.783, 2.511, 2.814], [8.355, 10.398, 2.755], [7.247, 8.716, 6.444], [7.89, 6.58, 5.052], [7.123, 6.417, 7.635], [0.486, 6.393, 0.635], [2.33, 9.259, 2.147], [2.202, 4.548, 1.085], [4.421, 5.516, 1.674], [4.464, 2.858, 1.253], [4.201, 6.134, 4.369], [5.762, 2.096, 9.166], [1.944, 2.826, 6.355], [8.343, 7.724, 2.745], [6.247, 6.996, 10.243], [6.28, 1.663, 2.701], [0.092, 0.791, 10.157], [1.369, 5.304, 9.056], [0.131, 9.486, 6.446], [2.082, 2.108, 9.154], [3.954, 4.335, 9.806]], "Si": [[0.166, 3.136, 5.929], [1.041, 2.042, 10.521], [0.239, 8.172, 7.456], [3.939, 9.204, 1.828], [7.744, 1.304, 3.221], [8.025, 6.338, 3.471], [4.645, 1.774, 2.484], [3.787, 4.256, 0.88], [2.493, 1.865, 7.581], [5.695, 9.05, 6.916], [9.207, 9.038, 2.375], [5.027, 6.378, 2.867], [1.521, 9.349, 3.569], [9.462, 3.686, 3.73], [6.545, 3.469, 8.564], [7.944, 7.182, 6.526], [0.997, 4.943, 0.063], [4.131, 5.202, 8.479], [3.895, 7.813, 4.537], [10.108, 7.525, 10.377], [9.85, 9.935, 9.843], [7.453, 2.92, 5.59], [1.475, 5.522, 7.474], [0.942, 0.351, 5.969], [4.995, 7.806, 9.685], [5.602, 1.549, 7.629]], "Y": [[4.062, 3.786, 5.319], [8.518, 0.28, 6.863]]}}, "structure_relaxed_by_dft": {"cubic_cell_side_angstrom": 10.53, "positions_angstrom": {"Al": [[7.429, 6.106, 9.366], [1.841, 1.9, 3.292]], "N": [[4.634, 8.112, 2.953], [0.241, 8.56, 9.118], [1.435, 0.345, 4.332], [8.964, 3.607, 5.366], [3.604, 2.355, 3.659], [10.311, 1.515, 6.385], [7.047, 2.46, 7.204], [9.603, 8.936, 0.722]], "O": [[6.567, 5.932, 2.95], [7.352, 4.353, 9.538], [1.394, 7.072, 7.116], [9.428, 7.398, 6.987], [0.021, 8.854, 3.296], [1.581, 1.83, 1.522], [5.839, 0.142, 6.901], [5.399, 4.464, 7.759], [5.388, 8.829, 8.473], [0.537, 3.23, 4.122], [4.035, 6.77, 8.846], [4.194, 8.636, 0.302], [4.105, 2.074, 7.181], [0.21, 3.488, 10.516], [3.035, 5.048, 7.222], [2.365, 8.286, 4.534], [2.168, 0.349, 7.115], [7.601, 1.352, 4.879], [6.141, 3.629, 4.957], [4.408, 0.243, 1.912], [4.659, 8.423, 5.849], [0.388, 4.617, 6.673], [8.677, 10.301, 8.859], [8.986, 6.593, 9.776], [9.126, 5.15, 3.121], [8.803, 2.495, 2.829], [8.381, 10.393, 2.777], [7.231, 8.7, 6.433], [7.893, 6.528, 5.076], [7.103, 6.422, 7.659], [0.477, 6.374, 0.677], [2.34, 9.3, 2.147], [2.224, 4.52, 1.057], [4.417, 5.548, 1.684], [4.487, 2.883, 1.235], [4.242, 6.172, 4.363], [5.728, 2.109, 9.156], [1.944, 2.811, 6.339], [8.361, 7.722, 2.766], [6.225, 7.001, 10.263], [6.294, 1.667, 2.68], [0.138, 0.771, 10.166], [1.346, 5.305, 9.082], [0.142, 9.473, 6.456], [2.083, 2.153, 9.152], [4.019, 4.391, 9.808]], "Si": [[0.149, 3.125, 5.927], [1.043, 2.049, 0.007], [0.231, 8.159, 7.464], [3.936, 9.236, 1.794], [7.752, 1.295, 3.219], [8.039, 6.329, 3.485], [4.665, 1.788, 2.448], [3.81, 4.285, 0.87], [2.482, 1.867, 7.587], [5.693, 9.04, 6.926], [9.224, 9.032, 2.37], [5.05, 6.423, 2.852], [1.532, 9.359, 3.562], [9.446, 3.678, 3.75], [6.504, 3.48, 8.559], [7.927, 7.166, 6.542], [0.986, 4.932, 0.089], [4.133, 5.219, 8.452], [3.911, 7.833, 4.518], [10.121, 7.506, 10.384], [9.898, 9.919, 9.837], [7.428, 2.926, 5.577], [1.449, 5.498, 7.495], [0.947, 0.342, 5.987], [4.986, 7.805, 9.683], [5.591, 1.552, 7.629]], "Y": [[4.057, 3.747, 5.31], [8.505, 0.281, 6.855]]}}, "run_times": ["a learned potential's quench at 7 K/ps in LAMMPS, 4 melts to a run, 4 runs (398 to 401 atoms): 3,065 to 5,656 s each on 4 vCPUs (AMD EPYC, Intel Xeon).", "a learned potential's quench of 6 small cells in LAMMPS (81 atoms): 298 s on 4 vCPUs (AMD EPYC).", "r²SCAN relaxation, 6 runs (76 to 84 atoms): 18 to 97 s each on 16 vCPUs (AMD EPYC, Intel Xeon).", "r²SCAN single point, 6 runs (76 to 84 atoms): 6 to 13 s each on 16 vCPUs (AMD EPYC, Intel Xeon).", "HSE06 single point, 6 runs (76 to 84 atoms): 11 to 29 s each on 16 vCPUs (AMD EPYC, Intel Xeon)."]}